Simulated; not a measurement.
{"film": "amorphous In–Ga–Zn oxide (In:Ga:Zn = 3:2:1)", "defect": "one H in an oxygen vacancy", "series": "Single H atoms in oxygen vacancies in amorphous In–Ga–Zn oxide (In:Ga:Zn = 3:2:1), from site to site", "method": "Plane-wave PAW DFT in our DFT code, at the one k-point (¼, ¼, ¼) and at the film's own fixed lattice. r²SCAN found the structures, with the middle of a smooth cutoff at 330 eV in the searches and then at 540 eV. HSE06, DD-PBE0 and HISS are single points at those structures, at 510 eV. DD-PBE0 has 1/ε∞ = 0.267 of exact exchange, by the film's calculated ε∞, and HISS is a double range-separated hybrid. An even number of electrons was relaxed without spin, and then tested for a lower magnetic state in r²SCAN, but in the hybrids only at saddles with a narrow gap. \"HSE06, relaxed\" is no single point, but has each structure converged again in HSE06. At each charge DFT relaxed starting structures about the site, and for a full shell that stayed there a learned potential proposed more. The lowest form at the site was taken, which needn't be the lowest in the cell. Where hops were searched, it then settled, step by step, into any lower minimum that it reaches with its electrons kept, either over less than 0.2 eV or, if that minimum is no hop away, by a way no higher than its lowest hop. Values are for the settled form unless they say otherwise. Only forms with the H on metal were searched, and a hydroxyl beside trapped electrons may lie lower. Further electrons count as the defect's if a metal within 4.2 Å of the H has a good share of them, so their trap may be a new bond beside it. Some starts at −1 moved metals or an O by 1 to 3 Å to make room for one, and how fast such a form arises is unknown. The learned potential followed up only the first round of those starts, and only where that gave a new or lower form. A hop moves an O or H by over 1.5 Å to another site, or changes what an H is bonded to. It keeps any trapped electrons at every minimum and saddle on its way, and in r²SCAN has a barrier back of at least 0.15 eV. Its barrier is r²SCAN's highest saddle over the start, with no zero-point energy or correction for images. Where it has several, those within 0.1 eV of that one were tested too, and some lower ones, as where its prefactor is large. Its rate adds the waiting time over any of them that lengthens the wait by a quarter or more in some method. An untested one may still be the slowest. A rate is along that one way, and counts no time in any minimum but the start. A hop's end may fall further. A single hop may be undone, so these aren't the activation energies of diffusion. Climbing-image nudged elastic bands (NEBs) ran towards the likeliest neighbouring minima. A saddle was sought at each hump, and any that converged was relaxed down both sides, until saddles, or NEBs with no hump, joined the two ends, or a few rounds had run. The lowest hops found are given, with each sort of end in turn. Rates are from harmonic transition-state theory with quantum modes and no thermal expansion, times Skodje and Truhlar's tunnelling factor for a parabolic barrier. A prefactor is one saddle's rate divided by exp(−barrier/kT), so it includes the zero-point energy, which the barrier leaves out. Every method's rate has r²SCAN's prefactor, in which any other mode within 15 cm⁻¹ of zero counts as 15. The modes are the whole cell's, at the lower cutoff. Structures and charges are r²SCAN's. In, Ga and Zn count as bonded to O within 2.65, 2.35 and 2.5 Å, and to H within 2.45, 2.2 and 2.25. A bond to O is broken or made if it passes that by 0.15 Å on both sides. Coordinates are in Å from the O, the vacant site, the H or the middle of two H.", "film's_making": "The film is modelled by 8 cubic, periodic and stoichiometric cells of 174 atoms, with no surface and no hydrogen of their own. A learned potential cooled each from a melt, at 10 K/ps from 1,900 to 700 K, at no pressure. r²SCAN relaxed the cells to zero pressure, though a cube keeps a shear stress of about 1 GPa, and aged them: it put a vacancy (neutral, and +2) or a proton at each O, or a hydride beside each metal atom, relaxed, undid that and relaxed again, and kept any form that was over 0.04 eV lower with no O–O or metal–metal bond. A wider search can still find lower ones. A sputtered or ALD film isn't made so, and its structure may differ.", "known_errors": "At 34 sites r²SCAN's search was repeated with twice the effort and another seed. Of their 50 lowest barriers, 37 stayed within 0.05 eV. The rest moved by a median of 24%, and three several-fold, mostly as the defect began in another form. At the full cutoff and with opposite finite differences, 12 hops' r²SCAN prefactors moved by 0.08 of a decade (root mean square; 20%), but the harmonic approximation itself wasn't tested. Converged again in cells eight times as large, in r²SCAN at the lower cutoff, 61 barriers moved by 0.10 eV (root mean square; 12% of their mean), and most where the defect rearranges the film widely. Nine more had saddles whose filled level lay over r²SCAN's conduction edge or within 0.3 eV of it, and at least four of those ionised. Even with their electrons kept at the defect, the nine fell by 25% on average (17% in HSE06 at those structures), and two by over 75%. At the same structures, 31 r²SCAN barriers differed in VASP by 0.05 eV (root mean square; 6%). Against the RPA at the same structures, 36 barriers of defects with H were on average 12% lower in r²SCAN, and 7 to 8% in HSE06 and DD-PBE0, while HISS's scattered by 12%. For 24 of bare vacancies, the root mean square difference was 5% in HSE06 and DD-PBE0, 10% in r²SCAN and 14% in HISS.", "lab_check": "We found no measured barrier or rate that is known to be this defect's, so these values are unchecked. Models of films' anneals and transistors' drift that were built on like calculations have missed their tests against measurements.", "cell": {"atoms": "In36 Ga24 Zn12 O102", "side_Å": 12.98, "film's_density_g/cm³": 6.15}, "site": "cell 5, site 117 (In2GaZn), an O that was chosen at random, apart from its cell's others", "charges": [{"charge": "+1", "start": {"vacant_O_site_in_the_perfect_film": {"its_metals_(and_how_many_O_each_has)": "Ga at 1.90 Å (5 O), Zn at 1.99 Å (5 O), In at 2.17 Å (5 O), In at 2.28 Å (6 O)", "Bader_charge_e": -1.3, "electron's_potential_energy_over_the_mean_at_O_eV": 0.07}, "hydrogen_is": "H on metal", "hydrogen": [{"nearest_O_Å": 2.51, "its_metals": "Ga at 1.62 Å (4 O), In at 2.40 Å (5 O)", "Bader_charge_e": -0.45}]}, "search": "48 relaxations at neighbouring places, 16 NEBs and 18 saddles", "ionising": "It can give electrons to the conduction band, as it becomes a hydroxyl. In r²SCAN the lowest such way found has its top 1.27 eV over the start. That is only an upper bound, and has no rate, since the band lies well over its true edge at this k-point. That way is lower than any hop that was found at this charge, so in r²SCAN it would probably ionise first.", "hops": [{"hop": "from H on metal to a hydroxyl", "saddles_on_the_way": 1, "H_moves_Å": [2.47], "film's_change": {"furthest_move": "O by 0.49 Å", "bonds_broken": "1 In–O and 1 Zn–O"}, "saddle": {"its_unstable_mode_moves_most": "H", "hydrogen": [{"nearest_O_Å": 1.357, "next_O_Å": 2.71, "between_those_O_Å": 2.94, "nearest_O's_metals": "In at 2.09 Å (4 O), In at 2.13 Å (5 O), In at 2.27 Å (5 O)", "its_metals": "Ga at 1.69 Å (3 O)", "Bader_charge_e": 0.03}], "atoms_within_3.5_Å_of_the_moving_H_xyz": "H 0.00 0.00 0.00; O 0.20 -0.70 1.15; Ga -1.48 -0.08 -0.81; In -1.17 0.89 2.03; O -2.61 0.08 0.74; O -1.63 -1.82 -1.38; In 1.93 0.00 2.09; O 2.61 1.22 0.51; O 1.04 -1.17 -2.47; O 0.67 1.66 2.51; In 1.34 2.83 0.30; In -0.14 -2.69 1.83; O -2.40 0.95 -2.15", "imaginary_wavenumber_cm⁻¹": 1335}, "end": {"hydrogen_is": "a hydroxyl", "hydrogen": [{"nearest_O_Å": 0.976, "next_O_Å": 2.26, "between_those_O_Å": 3.18, "nearest_O's_metals": "In at 2.18 Å (5 O), In at 2.19 Å (5 O)", "Bader_charge_e": 0.6}], "trapped_electrons": {"of_the_highest_filled_level": "Ga with 3 O has 18% (and gains 0.63 e), In with 4 O has 7% (and gains 0.26 e)", "closest_of_those_metals": "Ga–In at 2.79 Å, against 2.80 in the perfect film"}}, "end_over_the_start_eV": {"r²SCAN": 0.59, "HSE06": 0.69, "DD-PBE0": 0.75, "HISS": 1.08, "HSE06, relaxed": 0.66}, "barrier_eV": {"r²SCAN": 1.49, "HSE06": 1.61, "DD-PBE0": 1.65, "HISS": 1.85, "HSE06, relaxed": 1.61}, "barrier's_range_across_methods": {"eV": 0.37, "percent_of_their_mean": 22}, "zero-point_change_eV": -0.09, "rates": {"100 °C": {"prefactor_THz": 4100.0, "log10_of_the_rate_per_second": {"r²SCAN": -4.5, "HSE06": -6.2, "DD-PBE0": -6.7, "HISS": -9.4, "HSE06, relaxed": -6.1}, "range_in_decades": 5.0, "H's_rate_over_D's": 4.3}, "250 °C": {"prefactor_THz": 1100.0, "log10_of_the_rate_per_second": {"r²SCAN": 0.7, "HSE06": -0.5, "DD-PBE0": -0.8, "HISS": -2.8, "HSE06, relaxed": -0.4}, "range_in_decades": 3.5, "H's_rate_over_D's": 2.2}, "400 °C": {"prefactor_THz": 740.0, "log10_of_the_rate_per_second": {"r²SCAN": 3.7, "HSE06": 2.8, "DD-PBE0": 2.5, "HISS": 1.0, "HSE06, relaxed": 2.8}, "range_in_decades": 2.7, "H's_rate_over_D's": 1.8}}, "notes": ["At the end, in r²SCAN, the highest filled level lies over the conduction edge or within 0.3 eV of it, so in a larger cell the band may take its electrons."]}, {"hop": "from H on metal to a hydroxyl", "saddles_on_the_way": 3, "H_moves_Å": [2.69], "film's_change": {"furthest_move": "Ga by 1.02 Å", "move_over_0.5_Å": "1 Ga, 1 O and 1 In", "bonds_broken": "1 In–O, 2 Ga–O and 1 Zn–O", "bonds_made": "2 In–O and 1 Ga–O"}, "saddle": {"its_unstable_mode_moves_most": "H", "hydrogen": [{"nearest_O_Å": 1.281, "next_O_Å": 2.6, "between_those_O_Å": 3.41, "nearest_O's_metals": "Ga at 1.89 Å (4 O), Zn at 1.95 Å (4 O), In at 2.14 Å (5 O)", "Bader_charge_e": 0.13}], "atoms_within_3.5_Å_of_the_moving_H_xyz": "H 0.00 0.00 0.00; O -0.91 0.49 -0.76; Ga 1.18 -1.01 0.66; Zn -0.52 2.06 0.34; Ga 0.22 0.46 -2.27; O 0.19 -2.58 0.22; O -1.25 -0.33 2.27; O 1.84 1.25 -1.84; O 0.42 -1.34 -2.65; O 0.79 2.31 1.78; O 2.48 -1.61 -0.77; In -3.01 0.06 -0.83; O 1.64 -1.27 2.44; In 0.30 0.59 3.24; Ga 0.95 -2.83 -1.45", "imaginary_wavenumber_cm⁻¹": 1091}, "end": {"hydrogen_is": "a hydroxyl", "hydrogen": [{"nearest_O_Å": 0.99, "next_O_Å": 1.86, "between_those_O_Å": 2.81, "nearest_O's_metals": "Ga at 1.95 Å (4 O), Zn at 1.99 Å (4 O), In at 2.36 Å (6 O)", "Bader_charge_e": 0.62}], "trapped_electrons": {"of_the_highest_filled_level": "Ga with 3 O has 26% (and gains 0.80 e)"}}, "end_over_the_start_eV": {"r²SCAN": 0.77, "HSE06": 0.94, "DD-PBE0": 1.04, "HISS": 1.49, "HSE06, relaxed": 0.91}, "barrier_eV": {"r²SCAN": 1.5, "HSE06": 1.66, "DD-PBE0": 1.71, "HISS": 1.97, "HSE06, relaxed": 1.66}, "barrier's_range_across_methods": {"eV": 0.47, "percent_of_their_mean": 28}, "zero-point_change_eV": -0.1, "rates": {"100 °C": {"prefactor_THz": 700.0, "log10_of_the_rate_per_second": {"r²SCAN": -5.4, "HSE06": -7.5, "DD-PBE0": -8.2, "HISS": -11.7, "HSE06, relaxed": -7.5}, "range_in_decades": 6.4, "H's_rate_over_D's": 2.7}, "250 °C": {"prefactor_THz": 270.0, "log10_of_the_rate_per_second": {"r²SCAN": 0.0, "HSE06": -1.5, "DD-PBE0": -2.0, "HISS": -4.5, "HSE06, relaxed": -1.5}, "range_in_decades": 4.5, "H's_rate_over_D's": 1.9}, "400 °C": {"prefactor_THz": 180.0, "log10_of_the_rate_per_second": {"r²SCAN": 3.1, "HSE06": 1.9, "DD-PBE0": 1.5, "HISS": -0.5, "HSE06, relaxed": 1.9}, "range_in_decades": 3.5, "H's_rate_over_D's": 1.7}}, "notes": ["At the end, in r²SCAN, the highest filled level lies over the conduction edge or within 0.3 eV of it, so in a larger cell the band may take its electrons."]}, {"hop": "H moves among the metals", "saddles_on_the_way": 2, "H_moves_Å": [3.81], "film's_change": {"furthest_move": "O by 1.05 Å", "move_over_0.5_Å": "4 O", "bonds_broken": "2 In–O and 1 Zn–O", "bonds_made": "3 In–O"}, "saddle": {"its_unstable_mode_moves_most": "H", "hydrogen": [{"nearest_O_Å": 2.375, "its_metals": "In at 1.83 Å (5 O), In at 2.30 Å (5 O)", "Bader_charge_e": -0.39}], "atoms_within_3.5_Å_of_the_moving_H_xyz": "H 0.00 0.00 0.00; In -0.12 0.37 1.79; In 1.98 0.82 -0.85; O 1.86 -1.38 -0.53; O -2.28 -0.10 0.74; O 1.14 1.98 0.83; O -1.01 -0.67 -2.49; In 0.44 -2.28 -1.76; O 1.51 -0.64 2.59; O -0.83 -2.98 0.31; Ga 2.40 -1.61 1.27; O 1.32 1.22 -2.75; In -0.46 3.26 0.39; In -2.19 -2.07 1.56; O -1.22 2.07 2.44; Ga -0.39 0.85 -3.33; O 3.38 0.48 0.64", "imaginary_wavenumber_cm⁻¹": 94}, "end": {"hydrogen_is": "H on metal", "hydrogen": [{"nearest_O_Å": 2.349, "its_metals": "In at 1.78 Å (4 O), In at 2.07 Å (4 O)", "Bader_charge_e": -0.4}]}, "end_over_the_start_eV": {"r²SCAN": 1.1, "HSE06": 1.2, "DD-PBE0": 1.22, "HISS": 1.36, "HSE06, relaxed": 1.2}, "barrier_eV": {"r²SCAN": 1.6, "HSE06": 1.68, "DD-PBE0": 1.69, "HISS": 1.82, "HSE06, relaxed": 1.68}, "barrier's_range_across_methods": {"eV": 0.22, "percent_of_their_mean": 13}, "zero-point_change_eV": -0.05, "rates": {"100 °C": {"prefactor_THz": 67.0, "log10_of_the_rate_per_second": {"r²SCAN": -7.8, "HSE06": -8.8, "DD-PBE0": -9.1, "HISS": -10.8, "HSE06, relaxed": -8.9}, "range_in_decades": 3.0, "H's_rate_over_D's": 1.2}, "250 °C": {"prefactor_THz": 52.0, "log10_of_the_rate_per_second": {"r²SCAN": -1.7, "HSE06": -2.5, "DD-PBE0": -2.6, "HISS": -3.8, "HSE06, relaxed": -2.5}, "range_in_decades": 2.1, "H's_rate_over_D's": 1.1}, "400 °C": {"prefactor_THz": 46.0, "log10_of_the_rate_per_second": {"r²SCAN": 1.7, "HSE06": 1.1, "DD-PBE0": 1.0, "HISS": 0.0, "HSE06, relaxed": 1.1}, "range_in_decades": 1.7, "H's_rate_over_D's": 1.1}}}]}], "note_on_the_runs": "A run of rough relaxations has up to four, with the time of all and the steps of the longest.", "run_times": ["rough r²SCAN relaxations of a search, in our DFT code, 12 runs (174 atoms): 538 to 1,365 s each on 4 vCPUs (AMD EPYC, Intel Xeon).", "rough r²SCAN bands, with their saddles and descents, in our DFT code, 12 runs (174 atoms): 159 to 6,864 s each on 8 vCPUs (AMD EPYC, Intel Xeon).", "rough r²SCAN bands, with their saddles and descents, in our DFT code, 4 runs (174 atoms): 829 to 3,515 s each on 4 vCPUs (AMD EPYC, Intel Xeon).", "r²SCAN saddle search and single point, in our DFT code, 4 runs (174 atoms): 210 to 375 s each on 8 vCPUs (AMD EPYC, Intel Xeon).", "single points in HSE06, DD-PBE0, HISS, with the search for lower states, in our DFT code, 6 runs (174 atoms): 45 to 108 s each on one H100.", "HSE06 saddle search and single point, in our DFT code, 3 runs (174 atoms): 31 to 38 s each on one H100.", "r²SCAN relaxation and single point, in our DFT code, 3 runs (174 atoms): 355 to 531 s each on 8 vCPUs (AMD EPYC, Intel Xeon).", "HSE06 relaxation and single point, in our DFT code, 3 runs (174 atoms): 25 to 30 s each on one H100.", "the whole cell's rough r²SCAN force constants, by finite differences, in our DFT code, 4 runs (174 atoms): 15,057 to 15,478 s each on 4 vCPUs (AMD EPYC)."]}